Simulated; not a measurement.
{"material": "P4₂/mnm ZnSb₂O₆(100) on P2/c NiWO₄(010)", "family": "junctions of semiconductors and insulators", "design": {"substrate": "NiWO4", "film": "ZnSb2O6", "fit": 1}, "method": "One abrupt interface between two stoichiometric slabs in vacuum, at 0 K, with the film strained to the substrate. Indices are on the axes of each space group's standard setting. Each crystal was relaxed beforehand in r²SCAN+rVV10 in VASP. The learned potential PET-MAD ranked its faces and endings, and with D3 chose the arrangement, and but for magnetic metals and some other magnets set the film's thinning and inner displacements and each slab's far face, which DFT holds as they are. r²SCAN+rVV10 in our DFT code (PAW, 480 eV, dipole correction) relaxed up to 6 Å on each side of the interface, and the same atoms of each slab alone, for up to three pairs of endings. The values are those of the pair with the highest work of separation less the cost of its two cuts, which is the potential's less what the bare slabs gain in DFT. Band edges are those of the unstrained bulk crystals in HSE06, plus any spin–orbit shift from r²SCAN in VASP, lined up by the atoms' potentials in each slab's middle, and followed to the interface along any field there.", "check_against_measurements": {"summary": "The valence offsets were compared with published measurements on 103 pairs, whatever face was measured, and the conduction offsets on 40, many of them derived from measured gaps. They were 0.91 and 0.93 eV off (root mean square). Half of the valence offsets were within 0.38 eV, but 19 missed by over 1 eV, and the worst by 3.9 eV. Sorted afterwards, those with a face that is said to be made neutral by a partly filled plane, or with a warning of a field, did no better than predicting no change, and those with a gap of over 6 eV were about 1.2 eV off. The work and the dipole are unchecked. About a fifth of the library was added after this comparison: most of its magnets, ordered alloys and semimetals, every crystal of over 24 atoms, and those with Pr, Nd or a noble gas.", "properties": {"valence offset": {"bar": "missed, with a mean error in a change of 0.92 eV, against a bar of 0.35 and 1.76 for predicting no change", "least_change_taken_as_resolved": "0.95 eV"}, "conduction offset": {"bar": "missed, with a mean error in a change of 0.70 eV, against a bar of 0.35 and 1.42 for predicting no change", "least_change_taken_as_resolved": "0.95 eV"}}}, "warnings": ["HSE06 can miss a magnet's gap by over 1 eV. It makes those of iron(III)'s and chromium(III)'s oxides too wide, and those of manganese(II)'s compounds too narrow.", "Nothing tests how far the two crystals would react in time, or whether this interface could be grown. Other faces, endings or oxygen contents can give very different values."], "caution": "Some of these results are doubtful; see the notes after them.", "substrate": {"formula": "NiWO4", "space_group": "P2/c", "lattice_lengths_A": [4.557, 5.634, 4.89], "face": "(010)", "cells_in_the_ending": 1, "outer_planes_before_relaxing": "Ni₂O₄, W₂ at 1.1 Å, O₄ at 1.5 Å, O₄ at 2.7 Å", "on_the_relaxed_bare_face": "each element's outermost atom lies at a depth of 0.0 Å for O, 0.4 Å for Ni and 1.1 Å for W", "hse06_gap_eV": 3.89, "r2scan_rvv10_gap_without_spin_orbit_coupling_eV": 2.11, "spin_orbit_coupling_included": false, "bare_ionisation_energy_eV": 7.55, "bare_electron_affinity_eV": 3.67}, "film": {"formula": "ZnSb2O6", "space_group": "P4_2/mnm", "lattice_lengths_A": [4.668, 4.668, 9.299], "face": "(100)", "cells_in_the_ending": 1, "outer_planes_before_relaxing": "O₃, ZnSb₂ at 0.9 Å, O₃ at 1.8 Å, O₃ at 2.3 Å", "on_the_relaxed_bare_face": "each element's outermost atom lies at a depth of 0.0 Å for O, 0.9 Å for Zn and 1.2 Å for Sb", "note": "The lattice lengths are the unstrained crystal's, and the bare levels the strained film's.", "hse06_gap_eV": 2.81, "r2scan_rvv10_gap_without_spin_orbit_coupling_eV": 1.65, "spin_orbit_coupling_included": true, "bare_ionisation_energy_eV": 9.67, "bare_electron_affinity_eV": 6.86}, "fit": "1 cell of ZnSb₂O₆(100) on 1 of NiWO₄(010), with [010] along [001], in 44.6 Å² and 168 atoms; the film is strained by +4.8% and −2.0% in the plane and −1.8% along its normal", "values": {"valence_offset_eV": -1.29, "conduction_offset_eV": -2.36, "work_of_separation_J_per_m2": 0.83, "shortest_distance_across_A": 1.93, "interface_dipole_eV": 0.83, "alignment": "staggered (type II), with the lower conduction edge in ZnSb₂O₆ and the higher valence edge in NiWO₄"}, "standard_errors": {}, "definitions": {"valence_offset_eV": "The film's valence edge less the substrate's.", "conduction_offset_eV": "The film's conduction edge less the substrate's.", "work_of_separation_J_per_m2": "The energy to part the interface into two relaxed slabs, with the film still strained.", "shortest_distance_across_A": "The shortest distance between an atom of the substrate and one of the film.", "interface_dipole_eV": "How far joining raises the film's levels against the substrate's, from where a common vacuum level puts them."}, "search": ["the learned potential PET-MAD, with D3's dispersion, relaxed 32 placings, and has a work of separation of 0.89 J/m² for this one", "NiWO₄ ends, before relaxing and in one cell of its face, in Ni₂O₄, W₂ at 1.1 Å, O₄ at 1.5 Å, O₄ at 2.7 Å", "ZnSb₂O₆ ends, before relaxing and in one cell of its face, in O₃, ZnSb₂ at 0.9 Å, O₃ at 1.8 Å, O₃ at 2.3 Å", "the potential has no spin, and was given Mg in place of Ni"], "other_endings": [], "bonding": "shortest distance across 1.93 Å (O–Ni, the film's atom first); contacts within 1.17 times their covalent radii and 0.7 Å of both atoms' shortest: O–Ni 4.5 per nm² at 1.93–2.11 Å, Sb–O 2.2 per nm² at 2.13 Å", "magnetism": ["bulk NiWO₄ is antiferromagnetic, with 1.6 µB on Ni, which came lowest from 7 collinear starts in VASP's r²SCAN before it was relaxed, by 11 meV for each magnetic atom; longer and non-collinear orders weren't tried, and the real crystal's may differ", "in our DFT code's spheres, which differ from VASP's, its magnetic atoms nearest the interface have 1.6 µB on Ni, against 1.6 µB on Ni at the bare face; inside the slab they have 1.6 µB on Ni", "NiWO₄'s cells are counted as magnetic ones, and its slab's moments needn't cancel", "NiWO₄'s edges leave out spin–orbit coupling", "with spins started as in the bulk, the joined cell has 0.0 µB, and its parts 0.0"], "moments_of_the_structures_atoms_bohr_magnetons": [-0.02, 0.02, 0.02, -0.02, 1.58, -1.58, -0.0, 0.0, -0.05, 0.05, 0.05, -0.05, 0.02, -0.02, -0.02, 0.02, 0.0, 0.0, 1.64, -1.64, 0.05, -0.05, -0.05, 0.05, -0.05, 0.05, 0.05, -0.05, 1.63, -1.63, -0.0, 0.0, -0.02, 0.02, 0.02, -0.02, 0.02, -0.02, -0.02, 0.02, 0.0, 0.0, 1.62, -1.62, 0.06, -0.06, -0.06, 0.06, -0.05, 0.05, 0.06, -0.06, 1.62, -1.62, -0.0, -0.0, -0.02, 0.02, 0.02, -0.02, 0.02, -0.02, -0.02, 0.02, 0.0, 0.0, 1.63, -1.63, 0.05, -0.05, -0.06, 0.06, -0.05, 0.05, 0.06, -0.06, 1.63, -1.63, 0.0, 0.0, -0.02, 0.02, 0.02, -0.02, 0.03, -0.02, -0.04, 0.04, 0.0, 0.0, 1.62, -1.6, 0.03, -0.02, -0.05, 0.03, 0.0, 0.0, 0.0, -0.0, 0.0, -0.0, 0.0, 0.0, 0.0, 0.0, -0.0, 0.0, -0.0, 0.0, 0.0, 0.0, 0.0, 0.0, 0.0, 0.0, 0.0, 0.0, 0.0, 0.0, 0.0, 0.0, 0.0, 0.0, 0.0, 0.0, 0.0, 0.0, 0.0, 0.0, 0.0, 0.0, 0.0, 0.0, 0.0, 0.0, 0.0, 0.0, 0.0, 0.0, 0.0, 0.0, 0.0, 0.0, 0.0, 0.0, 0.0, 0.0, 0.0, 0.0, -0.0, 0.0, 0.0, -0.0, 0.0, 0.0, 0.0, 0.0, -0.0, -0.0, 0.0, 0.0, -0.0, -0.0, 0.0, 0.01, 0.04, -0.04], "structure": {"cell_A": [[4.89, 0.0, 0.0], [-0.04, 9.114, 0.0], [0.0, 0.0, 56.0]], "symbols": "O O O O Ni Ni W W O O O O O O O O W W Ni Ni O O O O O O O O Ni Ni W W O O O O O O O O W W Ni Ni O O O O O O O O Ni Ni W W O O O O O O O O W W Ni Ni O O O O O O O O Ni Ni W W O O O O O O O O W W Ni Ni O O O O O O O Zn Sb Sb O O O O O O Zn Sb Sb O O O O O O Zn Sb Sb O O O O O O Zn Sb Sb O O O O O O Zn Sb Sb O O O O O O Zn Sb Sb O O O O O O Zn Sb Sb O O O O O O Zn Sb Sb O O O", "substrate_atoms": 96, "positions_from_the_learned_potential_A": [[4.53, 5.73, 7.41], [2.75, 7.94, 7.41], [4.55, 1.18, 7.41], [2.77, 3.38, 7.41], [1.18, 9.11, 7.91], [1.2, 4.56, 7.91], [3.64, 6.83, 8.49], [3.66, 2.28, 8.49], [2.14, 5.81, 9.01], [0.24, 7.86, 9.01], [2.16, 1.26, 9.01], [0.26, 3.3, 9.01], [2.7, 7.86, 10.19], [4.57, 5.82, 10.2], [2.72, 3.3, 10.19], [4.59, 1.26, 10.2], [1.19, 6.84, 10.66], [1.21, 2.28, 10.66], [3.63, 9.11, 11.51], [3.65, 4.55, 11.51], [0.43, 8.0, 11.78], [1.95, 5.67, 11.78], [0.45, 3.45, 11.78], [1.97, 1.11, 11.78], [4.4, 5.65, 13.19], [2.87, 8.02, 13.19], [4.42, 1.09, 13.19], [2.89, 3.46, 13.19], [1.18, 9.11, 13.4], [1.2, 4.56, 13.4], [3.64, 6.84, 14.32], [3.66, 2.28, 14.32], [2.07, 5.82, 14.72], [0.31, 7.85, 14.72], [2.09, 1.26, 14.72], [0.33, 3.29, 14.72], [2.76, 7.85, 15.94], [4.52, 5.82, 15.94], [2.78, 3.29, 15.94], [4.54, 1.26, 15.94], [1.19, 6.84, 16.34], [1.21, 2.28, 16.34], [3.67, 0.0, 17.27], [3.65, 4.56, 17.27], [0.43, 8.02, 17.47], [1.96, 5.65, 17.47], [0.45, 3.46, 17.47], [1.98, 1.09, 17.47], [4.4, 5.65, 18.83], [2.87, 8.02, 18.83], [4.42, 1.09, 18.83], [2.89, 3.46, 18.83], [1.18, 9.11, 19.03], [1.2, 4.56, 19.03], [3.64, 6.84, 19.95], [3.66, 2.28, 19.95], [2.07, 5.82, 20.35], [0.31, 7.85, 20.35], [2.09, 1.26, 20.35], [0.33, 3.29, 20.35], [2.76, 7.85, 21.57], [4.52, 5.82, 21.57], [2.78, 3.29, 21.57], [4.54, 1.26, 21.57], [1.19, 6.84, 21.98], [1.21, 2.28, 21.98], [3.67, 0.0, 22.9], [3.65, 4.56, 22.9], [0.43, 8.02, 23.1], [1.96, 5.65, 23.1], [0.45, 3.46, 23.1], [1.98, 1.09, 23.1], [4.39, 5.68, 24.57], [2.88, 7.98, 24.56], [4.42, 1.1, 24.47], [2.9, 3.47, 24.49], [1.17, 9.1, 24.77], [1.22, 4.58, 24.81], [3.65, 6.85, 25.71], [3.65, 2.27, 25.6], [2.12, 5.82, 26.2], [0.3, 7.84, 26.11], [2.12, 1.27, 25.98], [0.29, 3.3, 26.03], [2.78, 7.82, 27.39], [4.58, 5.84, 27.38], [2.76, 3.29, 27.24], [4.52, 1.27, 27.22], [1.21, 6.86, 27.86], [1.2, 2.26, 27.67], [3.71, 0.09, 28.59], [3.75, 4.44, 28.47], [0.46, 8.1, 28.81], [1.84, 5.81, 29.21], [0.5, 3.37, 28.83], [1.93, 1.06, 28.7], [0.84, 5.66, 48.59], [0.84, 8.96, 48.59], [1.04, 2.75, 48.43], [0.43, 7.31, 47.69], [0.37, 1.2, 47.41], [0.35, 4.3, 47.41], [4.17, 2.75, 46.65], [4.07, 8.91, 46.59], [4.09, 5.71, 46.58], [1.77, 4.29, 46.06], [1.78, 1.21, 46.05], [1.8, 7.31, 46.08], [2.78, 2.75, 45.1], [2.72, 5.78, 45.16], [2.7, 8.84, 45.16], [3.59, 7.31, 44.24], [3.7, 1.18, 44.2], [3.68, 4.33, 44.2], [1.22, 5.75, 43.81], [1.21, 8.88, 43.81], [1.16, 2.76, 43.78], [0.28, 7.31, 42.85], [0.31, 1.21, 42.85], [0.29, 4.29, 42.85], [4.32, 2.75, 41.94], [4.22, 8.87, 41.9], [4.24, 5.75, 41.9], [1.79, 4.32, 41.51], [1.81, 1.19, 41.51], [1.85, 7.31, 41.47], [2.75, 2.75, 40.56], [2.73, 5.77, 40.56], [2.72, 8.85, 40.56], [3.6, 7.31, 39.65], [3.7, 1.19, 39.61], [3.68, 4.32, 39.61], [1.23, 5.75, 39.22], [1.22, 8.87, 39.22], [1.18, 2.76, 39.18], [0.28, 7.31, 38.27], [0.31, 1.21, 38.27], [0.29, 4.29, 38.27], [4.32, 2.75, 37.36], [4.22, 8.87, 37.32], [4.24, 5.75, 37.31], [1.79, 4.32, 36.93], [1.81, 1.19, 36.93], [1.85, 7.31, 36.89], [2.75, 2.75, 35.98], [2.73, 5.77, 35.98], [2.72, 8.85, 35.98], [3.59, 7.31, 35.06], [3.72, 1.2, 35.05], [3.68, 4.33, 35.01], [1.24, 5.73, 34.57], [1.28, 8.89, 34.58], [1.2, 2.81, 34.52], [0.28, 7.27, 33.74], [0.32, 1.25, 33.71], [0.23, 4.32, 33.6], [4.24, 2.72, 32.79], [4.18, 8.84, 32.91], [4.08, 5.76, 32.71], [1.56, 4.34, 32.1], [1.66, 1.17, 32.19], [1.63, 7.29, 32.13], [2.93, 2.67, 31.26], [2.66, 5.75, 31.25], [2.79, 8.81, 31.58], [3.52, 7.37, 30.48], [3.67, 0.99, 30.48], [3.53, 4.28, 30.4]], "relaxed_positions_A": [[4.53, 5.73, 7.41], [2.75, 7.94, 7.41], [4.55, 1.18, 7.41], [2.77, 3.38, 7.41], [1.18, 9.11, 7.91], [1.2, 4.56, 7.91], [3.64, 6.83, 8.49], [3.66, 2.28, 8.49], [2.14, 5.81, 9.01], [0.24, 7.86, 9.01], [2.16, 1.26, 9.01], [0.26, 3.3, 9.01], [2.7, 7.86, 10.19], [4.57, 5.82, 10.2], [2.72, 3.3, 10.19], [4.59, 1.26, 10.2], [1.19, 6.84, 10.66], [1.21, 2.28, 10.66], [3.63, 9.11, 11.51], [3.65, 4.55, 11.51], [0.43, 8.0, 11.78], [1.95, 5.67, 11.78], [0.45, 3.45, 11.78], [1.97, 1.11, 11.78], [4.4, 5.65, 13.19], [2.87, 8.02, 13.19], [4.42, 1.09, 13.19], [2.89, 3.46, 13.19], [1.18, 9.11, 13.4], [1.2, 4.56, 13.4], [3.64, 6.84, 14.32], [3.66, 2.28, 14.32], [2.07, 5.82, 14.72], [0.31, 7.85, 14.72], [2.09, 1.26, 14.72], [0.33, 3.29, 14.72], [2.76, 7.85, 15.94], [4.52, 5.82, 15.94], [2.78, 3.29, 15.94], [4.54, 1.26, 15.94], [1.19, 6.84, 16.34], [1.21, 2.28, 16.34], [3.67, 0.0, 17.27], [3.65, 4.56, 17.27], [0.43, 8.02, 17.47], [1.96, 5.65, 17.47], [0.45, 3.46, 17.47], [1.98, 1.09, 17.47], [4.4, 5.65, 18.83], [2.87, 8.02, 18.83], [4.42, 1.09, 18.83], [2.89, 3.46, 18.83], [1.18, 9.11, 19.03], [1.2, 4.56, 19.03], [3.64, 6.84, 19.95], [3.66, 2.28, 19.95], [2.07, 5.82, 20.35], [0.31, 7.85, 20.35], [2.09, 1.26, 20.35], [0.33, 3.29, 20.35], [2.76, 7.85, 21.57], [4.52, 5.82, 21.57], [2.78, 3.29, 21.57], [4.54, 1.26, 21.57], [1.19, 6.84, 21.98], [1.21, 2.28, 21.98], [3.67, 0.0, 22.9], [3.65, 4.56, 22.9], [0.43, 8.02, 23.1], [1.96, 5.65, 23.1], [0.45, 3.46, 23.1], [1.98, 1.09, 23.1], [4.4, 5.65, 24.52], [2.87, 7.99, 24.54], [4.43, 1.09, 24.46], [2.9, 3.47, 24.47], [1.18, 9.1, 24.68], [1.22, 4.57, 24.71], [3.66, 6.83, 25.66], [3.66, 2.27, 25.58], [2.11, 5.81, 26.14], [0.32, 7.83, 26.06], [2.11, 1.27, 25.97], [0.33, 3.29, 25.99], [2.78, 7.83, 27.35], [4.58, 5.81, 27.31], [2.79, 3.31, 27.22], [4.53, 1.27, 27.21], [1.2, 6.89, 27.77], [1.22, 2.28, 27.64], [3.67, 0.09, 28.54], [3.76, 4.47, 28.46], [0.39, 8.13, 28.69], [1.8, 5.86, 29.2], [0.48, 3.4, 28.78], [1.98, 1.09, 28.69], [0.83, 5.66, 48.53], [0.83, 8.96, 48.53], [1.03, 2.76, 48.37], [0.42, 7.31, 47.63], [0.36, 1.21, 47.35], [0.34, 4.3, 47.35], [4.16, 2.75, 46.59], [4.06, 8.91, 46.53], [4.08, 5.71, 46.52], [1.76, 4.29, 46.0], [1.77, 1.21, 45.99], [1.79, 7.31, 46.02], [2.77, 2.76, 45.04], [2.71, 5.78, 45.1], [2.69, 8.84, 45.1], [3.58, 7.31, 44.18], [3.69, 1.18, 44.14], [3.67, 4.33, 44.14], [1.21, 5.75, 43.75], [1.2, 8.88, 43.75], [1.15, 2.76, 43.72], [0.27, 7.31, 42.79], [0.3, 1.21, 42.79], [0.28, 4.3, 42.79], [4.31, 2.75, 41.88], [4.21, 8.87, 41.84], [4.23, 5.75, 41.84], [1.78, 4.32, 41.45], [1.8, 1.19, 41.45], [1.84, 7.31, 41.41], [2.74, 2.75, 40.5], [2.72, 5.77, 40.5], [2.71, 8.85, 40.5], [3.59, 7.31, 39.59], [3.69, 1.19, 39.55], [3.67, 4.32, 39.55], [1.22, 5.75, 39.16], [1.21, 8.87, 39.16], [1.17, 2.76, 39.12], [0.27, 7.31, 38.21], [0.3, 1.21, 38.21], [0.28, 4.3, 38.21], [4.31, 2.75, 37.3], [4.21, 8.87, 37.26], [4.23, 5.75, 37.25], [1.78, 4.32, 36.87], [1.8, 1.19, 36.87], [1.84, 7.31, 36.83], [2.74, 2.75, 35.92], [2.72, 5.77, 35.92], [2.71, 8.85, 35.92], [3.59, 7.31, 35.02], [3.72, 1.2, 35.02], [3.68, 4.33, 34.97], [1.22, 5.73, 34.53], [1.27, 8.9, 34.54], [1.19, 2.81, 34.47], [0.27, 7.27, 33.65], [0.32, 1.25, 33.66], [0.21, 4.32, 33.54], [4.22, 2.71, 32.76], [4.16, 8.85, 32.89], [4.04, 5.74, 32.67], [1.54, 4.36, 32.06], [1.67, 1.16, 32.15], [1.63, 7.3, 32.07], [2.91, 2.64, 31.2], [2.62, 5.75, 31.16], [2.81, 8.8, 31.52], [3.57, 7.34, 30.48], [3.74, 0.99, 30.45], [3.5, 4.25, 30.37]], "largest_force_eV_per_A": 0.064}, "notes_on_the_results": {"warnings": ["The crystals have begun to react or mix, and the values include that. These atoms have lost at least half of their shortest bonds to their own crystal, and are bonded to the other: 1 O of NiWO₄ (from Ni to Sb)."]}, "run_times": ["structure search with the learned potential PET-MAD and D3 (168 atoms): 418 s on 16 vCPUs (AMD EPYC).", "r²SCAN+rVV10 potentials and edges of a bulk crystal in our DFT code, 2 runs (18 to 24 atoms): 7 to 18 s each on 16 vCPUs (AMD EPYC).", "HSE06 band edges of a bulk crystal in our DFT code (24 atoms): 15 s on 60 vCPUs (AMD EPYC).", "HSE06 band edges of a bulk crystal in our DFT code (18 atoms): 8 s on 16 vCPUs (AMD EPYC).", "r²SCAN+rVV10 relaxation of a slab in our DFT code, 3 runs (72 to 168 atoms): 42 to 1,119 s each on 16 vCPUs (AMD EPYC).", "r²SCAN+rVV10 single point of a slab in our DFT code, 3 runs (72 to 168 atoms): 25 to 295 s each on 16 vCPUs (AMD EPYC)."]}